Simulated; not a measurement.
{"formula": "NiHf2S4", "space_group": "Cm", "property": "effective masses", "method": {"name": "r²SCAN without spin–orbit coupling or phonons, as the bare bands' conductivity masses, averaged over each edge's carriers at 300 K", "program": "The DFT code and BoltzTraP2 26.3.1", "known_error": "We have no test on the edges of a gap that may lie between d levels, whose masses depend strongly on the functional."}, "notes": ["A carrier's mass is the harmonic mean over directions.", "The distance to the next band is the least at one k-point, among the states within 0.1 eV of the edge.", "Coordinates of k are in the reciprocal axes of the conventional cell."], "caution": "Some of these results are doubtful; see the notes after them.", "values": {"electron_mass_mₑ": 0.83, "electron_masses_by_direction_mₑ": {"at 5° from c": 0.65, "at 5° from the normal to the bc plane": 0.96, "along b": 0.97}, "electron_density_of_states_mass_mₑ": 2.8, "effective_density_of_conduction_states_at_300_K_per_cm3": 1.2e+20, "conduction_bottom_at": "zone-boundary point k = (0.5, 0.5, −0.5)", "distance_to_the_next_conduction_band_eV": 0.31, "hole_mass_mₑ": 0.59, "hole_masses_by_direction_mₑ": {"at 2° from the normal to the ab plane": 0.44, "along b": 0.47, "at 2° from a": 1.4}, "hole_density_of_states_mass_mₑ": 0.61, "effective_density_of_valence_states_at_300_K_per_cm3": 1.2e+19, "valence_top_at": "Γ", "distance_to_the_next_valence_band_eV": 0.17}, "structure": {"cell": {"a": 13.202, "b": 3.657, "c": 6.251, "beta": 118.33}, "sites": [["Ni", "2a", 0, 0, 0], ["Hf", "2a", 0.1776, 0, 0.5025], ["Hf", "2a", 0.6718, 0, 0.0093], ["S", "2a", 0.0508, 0, 0.7089], ["S", "2a", 0.3012, 0, 0.2972], ["S", "2a", 0.5464, 0, 0.2173], ["S", "2a", 0.8017, 0, 0.798]], "relaxed_in": "r²SCAN", "starting_structure": "a guess, made by putting other elements into another crystal's structure, and relaxing or resizing it with learned potentials"}, "ground_state": {"method": "r²SCAN", "program": "dft", "energy_above_hull_meV_per_atom": 13, "magnetic_order": "none"}, "notes_on_the_results": {"notes": ["The conduction band comes within 0.02 eV of its bottom at Γ too.", "The gap of these bands, 0.29 eV, is well under HSE06's with spin–orbit coupling, 0.87, but HSE06 can overstate the gaps of such compounds, so either may be the nearer.", "The remaining notes are on the crystal's structure and ground state.", "In r²SCAN, a gap as narrow as this crystal's is often half the real one, or less."]}, "run_times": {"this_property": ["r²SCAN single point with band energies (7 atoms, 200 k-points, bands at 112 k-points): 27 s on 4 vCPUs (AMD EPYC).", "r²SCAN single point with band energies, 4 runs (7 atoms, 200 k-points): from 10 s to 15 s (both of those: bands at 320 k-points) on 16 vCPUs (AMD EPYC), summing to 54 s.", "BoltzTraP2, band interpolation and Boltzmann transport (7 atoms, 5 bands, 634 irreducible k-points): 11 s on 4 vCPUs (AMD EPYC).", "Together these used 17 vCPU-minutes."]}}